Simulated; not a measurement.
{"material": "Fm-3m NbN(100) on I23 Bi₁₂GeO₂₀(100)", "family": "metals on semiconductors and insulators", "design": {"substrate": "Bi12GeO20", "film": "NbN", "fit": 1}, "method": "One abrupt interface between two stoichiometric slabs in vacuum, at 0 K, with the film strained to the substrate. Indices are on the axes of each space group's standard setting. Each crystal was relaxed beforehand in r²SCAN+rVV10 in VASP. The learned potential PET-MAD ranked its faces and endings, and with D3 chose the arrangement, and but for magnetic metals and some other magnets set the film's thinning and inner displacements and each slab's far face, which DFT holds as they are. r²SCAN+rVV10 in our DFT code (PAW, 480 eV, dipole correction) relaxed up to 6 Å on each side of the interface, and the same atoms of each slab alone, for up to three pairs of endings. The values are those of the pair with the highest work of separation less the cost of its two cuts, which is the potential's less what the bare slabs gain in DFT. That pair's bare substrate is then looked up in a table, made once beforehand, of the slabs that this library's calculations relaxed for the same cut of that face. The lowest in the same cell and on the same k-mesh is taken, unless one on another mesh, or in a smaller cell that tiles this one, is clearly lower. Any with more paired anions is passed over. The table's slab is run as it stands, in this cell and on this k-mesh, and here it's 0.13 J/m² lower than the search's own. So the work of separation, the substrate's bare levels and the dipole are that slab's. The bare film is the search's own, and may not be its lowest. The field that carries the joined cell's band edges to the interface is still fitted with the search's own slab. Band edges are those of the unstrained bulk crystals in HSE06, plus any spin–orbit shift, lined up by the atoms' potentials in each slab's middle, and followed to the interface along any field there. The spin–orbit shifts of Bi₁₂GeO₂₀ are HSE06's own, on that build. They're how far the whole zone's edges move, against the mean potential, when the coupling is turned on.", "check_against_measurements": {"summary": "The barriers were compared with published measurements on 249 pairs, whatever face was measured and with a pair's two barriers related by its measured gap, and were 0.45 eV off for electrons and 0.53 for holes (root mean square), with the largest misses on wide gaps. Their differences between two substrates under one metal beat predicting none, though for electrons only narrowly without the gaps of over 5 eV, but those between two metals on one substrate didn't: they were 0.44 eV off against 0.38, though 70% of those measured at 0.2 eV or more had the right sign. The works were compared with those of 62 pairs, mostly from liquid drops on ceramics or glass and then raised by 28% (the median by which the solid metals' calculated surface energies exceed their liquids' measured surface tensions), and were 0.76 J/m² too high on average, most of all on nitrides, SiC and diamond, and their differences were worse than predicting none (1.04 against 0.54 J/m²). The dipole is unchecked. Where two metals' barriers were calculated to differ by 0.65 eV or more, the measured difference was typically a third of that, so a ranking of metals is the calculation's, and may not hold in real contacts. The 25 electron barriers that were calculated at 0.6 eV or less, with 1.5 eV or more for holes, were 0.5 eV too low on average. About a fifth of the library was added after this comparison: most of its magnets, ordered alloys and semimetals, every crystal of over 24 atoms, and those with Pr, Nd or a noble gas. Eleven electron barriers with those metals, seven of them Cr's, were then 0.77 eV off, or 0.43 without Cr on BN, which was 2.2 eV too low. Three more were stopped unfinished.", "properties": {"electron barrier": {"bar": "missed, with an error in a change of substrate of 0.63 eV, against a bar of 0.40 and 1.31 for predicting no change", "least_change_taken_as_resolved": "0.65 eV"}, "hole barrier": {"bar": "missed, with an error in a change of substrate of 0.80 eV, against a bar of 0.40 and 1.71 for predicting no change", "least_change_taken_as_resolved": "0.8 eV"}}, "failed": {"a barrier's change between two metals on one substrate": "an error of 0.44 eV, against a bar of 0.40 and 0.38 for predicting no change", "work of separation": "an error in a change of 1.04 J/m², against a bar of 0.45 and 0.54 for predicting no change"}}, "known_limit": "Against measurements of liquid metals on crystals with a gap, this method's works of separation did worse than predicting no change. They are those of ideal, clean faces, and can be many times the measured ones, above all on diamond, SiC and nitrides.", "warnings": ["Only those faces of Bi₁₂GeO₂₀ that have small cells were tried, so it may have one of lower energy.", "Nothing tests how far the two crystals would react in time, or whether this interface could be grown. Other faces, endings or oxygen contents can give very different values."], "caution": "Some of these results are doubtful; see the notes after them.", "substrate": {"formula": "Bi12GeO20", "space_group": "I23", "lattice_lengths_A": [10.113, 10.113, 10.113], "face": "(100)", "cells_in_the_ending": 1, "outer_planes_before_relaxing": "O₂, Bi₄O₂ at 0.5 Å, O₄ at 1.2 Å, Bi₄O₂ at 1.8 Å", "on_the_relaxed_bare_face": "each element's outermost atom lies at a depth of 0.0 Å for Bi, 0.3 Å for O and 3.9 Å for Ge", "hse06_gap_eV": 3.22, "r2scan_rvv10_gap_without_spin_orbit_coupling_eV": 2.82, "spin_orbit_coupling_included": true, "bare_ionisation_energy_eV": 5.65, "bare_electron_affinity_eV": 2.44}, "film": {"formula": "NbN", "space_group": "Fm-3m", "lattice_lengths_A": [4.404, 4.404, 4.404], "face": "(100)", "cells_in_the_ending": 1, "outer_planes_before_relaxing": "NbN, NbN at 2.2 Å", "on_the_relaxed_bare_face": "each element's outermost atom lies at a depth of 0.0 Å for N and 0.3 Å for Nb", "note": "The lattice lengths are the unstrained crystal's, and the bare levels the strained film's.", "bare_work_function_eV": 3.04}, "fit": "10 cells of NbN(100) on 1 of Bi₁₂GeO₂₀(100), with [021] along [001], in 102.3 Å² and 252 atoms; the film is strained by +2.7% and +2.7% in the plane and −0.7% along its normal", "values": {"electron_barrier_eV": 0.68, "hole_barrier_eV": 2.53, "work_of_separation_J_per_m2": 1.8, "shortest_distance_across_A": 1.77, "interface_dipole_eV": -0.08}, "standard_errors": {}, "definitions": {"electron_barrier_eV": "The substrate's conduction edge less the Fermi level.", "hole_barrier_eV": "The Fermi level less the substrate's valence edge.", "work_of_separation_J_per_m2": "The energy to part the interface into two relaxed slabs, with the film still strained.", "shortest_distance_across_A": "The shortest distance between an atom of the substrate and one of the film.", "interface_dipole_eV": "How far joining raises the film's levels against the substrate's, from where a common vacuum level puts them."}, "search": ["the learned potential PET-MAD, with D3's dispersion, relaxed 32 placings of 2 pairs of endings, and has a work of separation of 1.74 J/m² for this one, against its own bare slabs", "Bi₁₂GeO₂₀ ends, before relaxing and in one cell of its face, in O₂, Bi₄O₂ at 0.5 Å, O₄ at 1.2 Å, Bi₄O₂ at 1.8 Å", "NbN ends, before relaxing and in one cell of its face, in NbN, NbN at 2.2 Å"], "other_endings": ["with Bi₁₂GeO₂₀ ending in O₂, Bi₂GeO₄ at 1.0 Å, Bi₂ at 1.2 Å, O₂ at 2.0 Å, the search's own cells rank 0.33 J/m² behind in the same DFT, and that pair was taken no further"], "bonding": "shortest distance across 1.77 Å (Nb–O, the film's atom first); contacts within 1.17 times their covalent radii and 0.7 Å of both atoms' shortest: Nb–O 6.8 per nm² at 1.77–2.07 Å, N–Bi 1.0 per nm² at 2.52 Å, Nb–Bi 2.9 per nm² at 3.06–3.18 Å", "structure": {"cell_A": [[10.113, 0.0, 0.0], [0.0, 10.113, 0.0], [0.0, 0.0, 46.08]], "symbols": "O O Bi Bi O O Ge O O Bi Bi O O O O Bi Bi Bi Bi O O O O O O O O Bi Bi Bi Bi O O O O Bi Bi O O Ge O O Bi Bi O O O O Bi Bi Bi Bi O O O O O O O O Bi Bi Bi Bi O O O O Bi Bi O O Ge O O Bi Bi O O O O Bi Bi Bi Bi O O O O O O O O Bi Bi Bi Bi O O O O Bi Bi O O Ge O O Bi Bi O O O O Bi Bi Bi Bi O O O O O O O O Bi Bi Bi Bi O O Nb N Nb N Nb N Nb N Nb N Nb N Nb N Nb N Nb N Nb N Nb N Nb N Nb N Nb N Nb N Nb N Nb N Nb N Nb N Nb N Nb N Nb N Nb N Nb N Nb N Nb N Nb N Nb N Nb N Nb N Nb N Nb N Nb N Nb N Nb N Nb N Nb N Nb N Nb N Nb N Nb N Nb N Nb N Nb N Nb N Nb N Nb N Nb N Nb N Nb N Nb N Nb N Nb N Nb N Nb N Nb N Nb N Nb N Nb N Nb N", "substrate_atoms": 132, "positions_from_the_learned_potential_A": [[8.97, 1.0, 6.56], [1.14, 9.11, 6.57], [8.58, 6.89, 7.78], [1.54, 3.21, 7.78], [6.22, 2.24, 7.46], [3.9, 7.87, 7.47], [0.0, 10.11, 7.4], [3.36, 2.31, 7.97], [6.75, 7.79, 7.97], [1.97, 7.25, 7.4], [8.15, 2.86, 7.4], [9.19, 9.02, 8.47], [0.92, 1.1, 8.47], [2.46, 5.1, 8.63], [7.65, 5.0, 8.63], [3.31, 10.02, 9.09], [6.8, 0.09, 9.09], [4.95, 3.21, 9.04], [5.17, 6.89, 9.05], [1.92, 8.06, 9.37], [8.2, 2.05, 9.38], [9.6, 6.61, 9.72], [0.51, 3.51, 9.72], [4.98, 8.79, 9.96], [5.13, 1.32, 9.96], [6.86, 6.84, 10.67], [3.25, 3.27, 10.67], [9.95, 1.7, 10.64], [0.16, 8.41, 10.64], [8.11, 5.15, 10.69], [2.0, 4.96, 10.69], [7.62, 9.94, 11.04], [2.49, 0.17, 11.04], [3.97, 6.05, 11.45], [6.15, 4.06, 11.45], [3.29, 1.82, 12.29], [6.83, 8.29, 12.29], [1.35, 7.56, 12.32], [8.76, 2.56, 12.32], [5.06, 5.06, 12.45], [8.76, 7.56, 12.57], [1.35, 2.56, 12.57], [6.83, 1.82, 12.6], [3.29, 8.29, 12.6], [4.03, 4.03, 13.47], [6.08, 6.08, 13.47], [7.61, 0.12, 13.79], [2.5, 9.99, 13.79], [8.29, 4.9, 14.22], [1.82, 5.21, 14.22], [9.96, 8.34, 14.27], [0.15, 1.77, 14.27], [7.04, 3.08, 14.42], [3.08, 7.04, 14.42], [4.93, 1.35, 14.95], [5.18, 8.76, 14.95], [9.99, 3.71, 15.0], [0.12, 6.4, 15.0], [1.98, 1.98, 15.52], [8.13, 8.13, 15.52], [4.9, 6.83, 15.68], [5.21, 3.29, 15.68], [3.23, 0.15, 15.73], [6.88, 9.96, 15.73], [2.56, 4.93, 16.15], [7.56, 5.18, 16.15], [9.09, 1.02, 16.48], [1.02, 9.09, 16.48], [8.34, 6.88, 17.35], [1.77, 3.23, 17.35], [6.4, 2.5, 17.38], [3.71, 7.61, 17.38], [0.0, 0.0, 17.5], [3.71, 2.5, 17.62], [6.4, 7.61, 17.62], [1.77, 6.88, 17.65], [8.34, 3.23, 17.65], [9.09, 9.09, 18.52], [1.02, 1.02, 18.52], [2.56, 5.18, 18.85], [7.56, 4.93, 18.85], [3.23, 9.96, 19.27], [6.88, 0.15, 19.27], [4.9, 3.29, 19.33], [5.21, 6.83, 19.33], [1.98, 8.13, 19.48], [8.13, 1.98, 19.48], [9.99, 6.4, 20.0], [0.12, 3.71, 20.0], [4.93, 8.76, 20.06], [5.18, 1.35, 20.06], [7.04, 7.04, 20.58], [3.08, 3.08, 20.58], [9.96, 1.77, 20.73], [0.15, 8.34, 20.73], [8.29, 5.21, 20.79], [1.82, 4.9, 20.79], [7.67, 9.95, 21.16], [2.57, 0.12, 21.25], [4.28, 6.31, 21.84], [5.9, 3.97, 21.54], [3.34, 1.79, 22.35], [6.9, 8.31, 22.38], [1.49, 7.43, 22.24], [8.74, 2.66, 22.34], [5.16, 5.04, 22.71], [8.87, 7.64, 22.61], [1.4, 2.4, 22.87], [6.89, 1.8, 22.54], [3.3, 8.26, 22.7], [3.96, 4.27, 23.77], [6.5, 5.73, 23.67], [7.75, 0.22, 23.8], [2.57, 0.15, 24.02], [7.74, 4.57, 25.12], [1.86, 5.35, 24.89], [9.87, 7.89, 24.58], [0.76, 1.16, 24.57], [6.54, 2.9, 24.4], [2.99, 7.22, 24.74], [5.39, 0.92, 26.58], [5.85, 8.51, 24.89], [9.17, 2.75, 26.45], [0.39, 5.68, 26.53], [2.11, 1.67, 26.48], [7.33, 6.66, 26.56], [5.05, 6.78, 25.9], [4.67, 2.88, 25.6], [2.9, 9.16, 26.24], [7.52, 9.49, 25.68], [3.16, 4.79, 26.53], [6.17, 4.09, 26.59], [1.2, 3.75, 39.26], [2.21, 1.72, 39.52], [2.21, 1.72, 37.34], [1.2, 3.74, 37.19], [1.19, 3.75, 35.04], [2.2, 1.73, 35.04], [2.32, 1.89, 32.82], [1.04, 3.76, 32.92], [1.33, 3.74, 30.74], [2.15, 1.66, 30.62], [2.18, 1.89, 28.35], [1.13, 3.72, 28.54], [2.21, 6.78, 39.26], [3.23, 4.76, 39.52], [3.22, 4.76, 37.34], [2.21, 6.78, 37.19], [2.2, 6.79, 35.04], [3.21, 4.77, 35.04], [3.13, 4.62, 32.83], [2.37, 6.8, 32.93], [2.06, 6.81, 30.75], [3.28, 4.89, 30.68], [3.02, 4.75, 28.51], [2.17, 6.81, 28.57], [3.22, 9.82, 39.26], [4.24, 7.79, 39.52], [4.23, 7.79, 37.34], [3.22, 9.81, 37.19], [3.21, 9.82, 35.04], [4.23, 7.8, 35.04], [4.31, 8.0, 32.87], [3.04, 9.85, 32.92], [3.39, 9.82, 30.75], [4.17, 7.7, 30.74], [4.44, 7.94, 28.67], [3.34, 9.9, 28.58], [8.28, 4.76, 39.26], [9.29, 2.74, 39.52], [9.29, 2.74, 37.34], [8.28, 4.76, 37.19], [8.27, 4.77, 35.04], [9.28, 2.74, 35.04], [9.19, 2.61, 32.85], [8.46, 4.76, 32.92], [8.15, 4.77, 30.75], [9.35, 2.81, 30.65], [9.26, 2.6, 28.22], [8.3, 4.77, 28.57], [9.29, 7.79, 39.26], [0.19, 5.77, 39.52], [0.19, 5.77, 37.34], [9.29, 7.79, 37.19], [9.28, 7.8, 35.04], [0.18, 5.78, 35.04], [0.29, 5.94, 32.85], [9.13, 7.81, 32.93], [9.45, 7.76, 30.76], [0.13, 5.67, 30.67], [0.28, 5.76, 28.38], [9.31, 7.77, 28.53], [0.19, 0.72, 39.26], [1.2, 8.8, 39.52], [1.2, 8.8, 37.34], [0.19, 0.71, 37.19], [0.18, 0.72, 35.04], [1.19, 8.81, 35.04], [1.11, 8.68, 32.84], [0.36, 0.75, 32.9], [0.05, 0.74, 30.71], [1.3, 8.93, 30.67], [1.05, 8.66, 28.63], [0.17, 0.68, 28.5], [5.24, 5.77, 39.26], [6.26, 3.75, 39.52], [6.26, 3.75, 37.34], [5.25, 5.77, 37.19], [5.24, 5.78, 35.04], [6.25, 3.75, 35.04], [6.36, 3.92, 32.85], [5.09, 5.8, 32.94], [5.42, 5.76, 30.78], [6.2, 3.65, 30.71], [6.32, 4.06, 28.63], [5.26, 5.86, 28.61], [6.26, 8.81, 39.26], [7.27, 6.78, 39.52], [7.27, 6.78, 37.34], [6.26, 8.8, 37.19], [6.25, 8.81, 35.04], [7.26, 6.79, 35.04], [7.2, 6.62, 32.85], [6.41, 8.81, 32.92], [6.11, 8.87, 30.76], [7.35, 6.88, 30.69], [7.32, 6.77, 28.44], [6.35, 8.87, 28.54], [7.27, 1.73, 39.26], [8.28, 9.82, 39.52], [8.28, 9.82, 37.34], [7.27, 1.72, 37.19], [7.26, 1.73, 35.04], [8.27, 9.82, 35.04], [8.39, 9.99, 32.86], [7.1, 1.74, 32.93], [7.42, 1.7, 30.76], [8.22, 9.69, 30.73], [8.26, 9.99, 28.71], [7.3, 1.81, 28.59], [4.23, 2.74, 39.26], [5.25, 0.71, 39.52], [5.25, 0.71, 37.34], [4.23, 2.73, 37.19], [4.23, 2.74, 35.04], [5.24, 0.72, 35.04], [5.14, 0.6, 32.83], [4.4, 2.76, 32.92], [4.06, 2.8, 30.74], [5.3, 0.85, 30.66], [5.35, 0.69, 28.42], [4.14, 2.81, 28.53]], "relaxed_positions_A": [[8.97, 1.0, 6.56], [1.14, 9.11, 6.57], [8.58, 6.89, 7.78], [1.54, 3.21, 7.78], [6.22, 2.24, 7.46], [3.9, 7.87, 7.47], [0.0, 10.11, 7.4], [3.36, 2.31, 7.97], [6.75, 7.79, 7.97], [1.97, 7.25, 7.4], [8.15, 2.86, 7.4], [9.19, 9.02, 8.47], [0.92, 1.1, 8.47], [2.46, 5.1, 8.63], [7.65, 5.0, 8.63], [3.31, 10.02, 9.09], [6.8, 0.09, 9.09], [4.95, 3.21, 9.04], [5.17, 6.89, 9.05], [1.92, 8.06, 9.37], [8.2, 2.05, 9.38], [9.6, 6.61, 9.72], [0.51, 3.51, 9.72], [4.98, 8.79, 9.96], [5.13, 1.32, 9.96], [6.86, 6.84, 10.67], [3.25, 3.27, 10.67], [9.95, 1.7, 10.64], [0.16, 8.41, 10.64], [8.11, 5.15, 10.69], [2.0, 4.96, 10.69], [7.62, 9.94, 11.04], [2.49, 0.17, 11.04], [3.97, 6.05, 11.45], [6.15, 4.06, 11.45], [3.29, 1.82, 12.29], [6.83, 8.29, 12.29], [1.35, 7.56, 12.32], [8.76, 2.56, 12.32], [5.06, 5.06, 12.45], [8.76, 7.56, 12.57], [1.35, 2.56, 12.57], [6.83, 1.82, 12.6], [3.29, 8.29, 12.6], [4.03, 4.03, 13.47], [6.08, 6.08, 13.47], [7.61, 0.12, 13.79], [2.5, 9.99, 13.79], [8.29, 4.9, 14.22], [1.82, 5.21, 14.22], [9.96, 8.34, 14.27], [0.15, 1.77, 14.27], [7.04, 3.08, 14.42], [3.08, 7.04, 14.42], [4.93, 1.35, 14.95], [5.18, 8.76, 14.95], [9.99, 3.71, 15.0], [0.12, 6.4, 15.0], [1.98, 1.98, 15.52], [8.13, 8.13, 15.52], [4.9, 6.83, 15.68], [5.21, 3.29, 15.68], [3.23, 0.15, 15.73], [6.88, 9.96, 15.73], [2.56, 4.93, 16.15], [7.56, 5.18, 16.15], [9.09, 1.02, 16.48], [1.02, 9.09, 16.48], [8.34, 6.88, 17.35], [1.77, 3.23, 17.35], [6.4, 2.5, 17.38], [3.71, 7.61, 17.38], [0.0, 0.0, 17.5], [3.71, 2.5, 17.62], [6.4, 7.61, 17.62], [1.77, 6.88, 17.65], [8.34, 3.23, 17.65], [9.09, 9.09, 18.52], [1.02, 1.02, 18.52], [2.56, 5.18, 18.85], [7.56, 4.93, 18.85], [3.23, 9.96, 19.27], [6.88, 0.15, 19.27], [4.9, 3.29, 19.33], [5.21, 6.83, 19.33], [1.98, 8.13, 19.48], [8.13, 1.98, 19.48], [9.99, 6.4, 20.0], [0.12, 3.71, 20.0], [4.93, 8.76, 20.06], [5.18, 1.35, 20.06], [7.04, 7.04, 20.58], [3.08, 3.08, 20.58], [9.96, 1.77, 20.73], [0.15, 8.34, 20.73], [8.29, 5.21, 20.79], [1.82, 4.9, 20.79], [7.62, 9.94, 21.2], [2.59, 0.13, 21.23], [4.26, 6.29, 21.69], [5.84, 3.89, 21.55], [3.31, 1.82, 22.38], [6.85, 8.22, 22.36], [1.51, 7.49, 22.25], [8.68, 2.77, 22.21], [5.13, 5.07, 22.64], [8.85, 7.65, 22.6], [1.3, 2.32, 22.7], [6.95, 1.81, 22.68], [3.31, 8.36, 22.67], [3.91, 4.39, 23.75], [6.5, 5.85, 23.47], [8.22, 0.71, 24.05], [2.6, 0.14, 23.95], [7.74, 4.72, 25.05], [2.11, 5.47, 24.86], [10.02, 8.03, 24.43], [0.51, 1.0, 24.37], [6.56, 3.13, 24.39], [3.11, 7.33, 24.68], [5.49, 1.17, 26.67], [6.04, 8.86, 24.82], [9.22, 3.22, 26.46], [0.54, 5.97, 26.55], [2.52, 1.91, 26.67], [7.4, 7.19, 26.72], [5.19, 7.15, 25.92], [4.74, 3.07, 25.83], [3.07, 9.71, 26.2], [7.79, 9.55, 25.75], [3.37, 5.04, 26.55], [6.34, 4.35, 26.64], [1.43, 4.11, 39.31], [2.44, 2.08, 39.57], [2.44, 2.08, 37.39], [1.43, 4.1, 37.24], [1.42, 4.11, 35.1], [2.43, 2.09, 35.1], [2.26, 2.17, 32.83], [1.45, 4.28, 33.01], [1.33, 4.0, 30.88], [2.48, 2.08, 30.63], [2.12, 2.17, 28.48], [1.34, 4.05, 28.64], [2.44, 7.14, 39.31], [3.45, 5.12, 39.57], [3.45, 5.12, 37.39], [2.44, 7.14, 37.24], [2.43, 7.15, 35.1], [3.44, 5.12, 35.1], [3.6, 5.08, 32.93], [2.39, 7.04, 32.89], [2.48, 7.24, 30.67], [3.31, 5.13, 30.7], [3.42, 5.31, 28.54], [2.35, 7.11, 28.44], [3.45, 10.17, 39.31], [4.46, 8.15, 39.57], [4.46, 8.15, 37.39], [3.45, 10.17, 37.24], [3.44, 10.18, 35.1], [4.45, 8.16, 35.1], [4.24, 8.28, 32.97], [3.49, 10.39, 32.94], [3.4, 10.03, 30.78], [4.6, 8.17, 30.85], [4.36, 7.99, 28.74], [3.43, 10.07, 28.67], [8.5, 5.12, 39.31], [9.52, 3.09, 39.57], [9.52, 3.09, 37.39], [8.5, 5.11, 37.24], [8.5, 5.12, 35.1], [9.51, 3.1, 35.1], [9.65, 3.05, 32.93], [8.4, 4.96, 33.02], [8.62, 5.17, 30.89], [9.41, 3.12, 30.69], [9.33, 3.13, 28.23], [8.51, 5.15, 28.66], [9.52, 8.15, 39.31], [0.42, 6.13, 39.57], [0.42, 6.13, 37.39], [9.52, 8.15, 37.24], [9.51, 8.16, 35.1], [0.41, 6.13, 35.1], [0.21, 6.19, 32.89], [9.57, 8.31, 33.0], [9.57, 8.06, 30.85], [0.49, 6.1, 30.67], [0.37, 6.07, 28.35], [9.55, 8.15, 28.58], [0.41, 1.07, 39.31], [1.43, 9.16, 39.57], [1.43, 9.16, 37.39], [0.41, 1.07, 37.24], [0.41, 1.08, 35.1], [1.42, 9.17, 35.1], [1.66, 9.12, 32.98], [0.37, 0.94, 32.99], [0.4, 1.25, 30.84], [1.35, 9.26, 30.78], [1.4, 8.91, 28.69], [0.32, 1.18, 28.6], [5.47, 6.13, 39.31], [6.48, 4.11, 39.57], [6.48, 4.1, 37.39], [5.47, 6.12, 37.24], [5.46, 6.13, 35.1], [6.47, 4.11, 35.1], [6.25, 4.13, 32.88], [5.53, 6.27, 33.0], [5.36, 6.02, 30.84], [6.58, 4.08, 30.79], [6.34, 4.28, 28.7], [5.46, 6.14, 28.66], [6.48, 9.16, 39.31], [7.5, 7.14, 39.57], [7.49, 7.14, 37.39], [6.48, 9.16, 37.24], [6.47, 9.17, 35.1], [7.49, 7.15, 35.1], [7.68, 7.09, 32.87], [6.44, 9.02, 33.0], [6.52, 9.35, 30.87], [7.48, 7.17, 30.73], [7.7, 7.19, 28.58], [6.49, 9.17, 28.71], [7.49, 2.08, 39.31], [8.51, 10.17, 39.57], [8.51, 10.17, 37.39], [7.49, 2.08, 37.24], [7.49, 2.09, 35.1], [8.5, 10.18, 35.1], [8.32, 10.25, 32.99], [7.51, 2.23, 32.95], [7.48, 1.94, 30.75], [8.64, 10.08, 30.83], [8.41, 10.36, 28.76], [7.43, 2.22, 28.6], [4.46, 3.1, 39.31], [5.47, 1.07, 39.57], [5.47, 1.07, 37.39], [4.46, 3.09, 37.24], [4.45, 3.1, 35.1], [5.46, 1.08, 35.1], [5.62, 1.02, 32.84], [4.37, 2.94, 32.97], [4.49, 3.26, 30.79], [5.35, 1.14, 30.68], [5.68, 1.0, 28.54], [4.5, 3.24, 28.61]], "largest_force_eV_per_A": 0.071}, "notes_on_the_results": {"warnings": ["The joined cell has rearranged, moving an atom of O in Bi₁₂GeO₂₀ by 1.7 Å, and another search could end elsewhere.", "The crystals have begun to react or mix, and the values include that. These atoms have lost at least half of their shortest bonds to their own crystal, and are bonded to the other: 3 O of Bi₁₂GeO₂₀ (from Bi to Nb).", "Alone, the slab of Bi₁₂GeO₂₀ has rearranged, moving an atom of O by 2.0 Å. Its bare levels are that slab's, and the work is measured against it.", "The method joins the film to the table's slab again only where under 0.5 J/m² of work is left, so this joined cell is the search's own, and may not be the lowest. A lower one would have a higher work, and could have another line-up and dipole.", "The comparison with measurements had each search's own bare slabs and joined cell, so it doesn't test a work that is found this way.", "The comparison with measurements had no search of the whole zone, and took every spin–orbit shift from r²SCAN, so it doesn't test how the edges of Bi₁₂GeO₂₀ are found here."]}, "run_times": ["structure search with the learned potential PET-MAD and D3 (252 atoms): 843 s on 16 vCPUs (Intel Xeon).", "r²SCAN+rVV10 potentials and edges of a bulk crystal in our DFT code (33 atoms): 10 s on 16 vCPUs (AMD EPYC).", "HSE06 band edges of a bulk crystal in our DFT code (33 atoms): 19 s on 60 vCPUs (AMD EPYC).", "r²SCAN+rVV10 relaxation of a slab in our DFT code, 7 runs (120 to 252 atoms): 108 to 3,104 s each on 16 vCPUs (AMD EPYC, Intel Xeon).", "r²SCAN+rVV10 single point of a slab in our DFT code, 2 runs (252 atoms): 475 to 572 s each on 60 vCPUs (AMD EPYC).", "r²SCAN+rVV10 single point of a slab in our DFT code, 3 runs (120 to 132 atoms): 115 to 183 s each on 16 vCPUs (AMD EPYC).", "r²SCAN+rVV10 single point of the table's slab in our DFT code (132 atoms): 285 s on 16 vCPUs (AMD EPYC).", "HSE06 band edges of Bi₁₂GeO₂₀, at listed points and over the zone, in our DFT code (33 atoms): 41 s on 16 vCPUs (AMD EPYC).", "HSE06 band edges of Bi₁₂GeO₂₀ over the zone, without and with spin–orbit coupling, each started from r²SCAN, in our DFT code (33 atoms): 782 s on 16 vCPUs (Intel Xeon)."]}